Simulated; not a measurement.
{"formula": "YPSe", "space_group": "Pnma", "property": "orbital make-up of the electronic states", "method": {"name": "r²SCAN, with Löwdin's projections of the states", "program": "our DFT code", "known_error": "In our tests on 61 crystals, our DFT code and VASP agreed within 0.05 eV on a centre and 1 point on a share nine times in ten, but another choice of orbitals often changes a share by 10 to 60% of itself, and typically moves a centre by 0.1 eV, or by 0.3 for an early metal's d and 0.7 for a metal's p."}, "notes": ["Our DFT code projects the states on free atoms' orbitals, made orthogonal by Löwdin's method, and our own script averages over energy, so counts and shares are approximate.", "A shell's centre is the mean energy of the middle 80% of its filled states, over all its element's atoms, and its marks are the means around their 10% and 90% points. Its count includes its share of the bonds, so a formally empty shell has one too.", "Energies are from the Fermi level, and states are counted down to −17 eV. A shell may have gaps between its marks, so its centre is a mean and needn't be a level. Weight in a distant band can pull a mark far out, and the centre too.", "Densities of states are of both spins, and are converged to about 5%, except beside narrow peaks and in dips. Those at the Fermi level are averaged over about 0.1 eV, so beside a steep edge they take in its tail.", "The rest of the states lies in shells that aren't named, such as most elements' outer s, or in no orbital, as between the atoms. Most metals' empty p shells aren't projected on, so their neighbours' counts and shares take in part of that weight.", "The d shell of Y is wide enough to take in part of the neighbours' states, so its weight in the filled states and at the Fermi level can be too high.", "These states are calculated without spin–orbit coupling, which would split Se 4p."], "caution": "The crystal's structure or ground state is in some doubt; see the notes after the results.", "values": {"filled_shells": {"Y 4d": {"electrons_per_atom": 2.0, "centre_eV": null, "lower_mark_eV": null, "upper_mark_eV": -0.9}, "P 3p": {"electrons_per_atom": 3.5, "centre_eV": null, "lower_mark_eV": null, "upper_mark_eV": -1.0}, "Se 4p": {"electrons_per_atom": 4.6, "centre_eV": -2.49, "lower_mark_eV": -4.3, "upper_mark_eV": -0.9}}, "states_at_the_fermi_level_per_eV_per_atom": 0.007, "mean_states_per_eV_per_atom_in_ranges_from_the_fermi_level": {"−1.5 to 0 eV": 0.48, "−0.3 to 0 eV": 0.12, "0 to 0.3 eV": 0.012, "0 to 1.5 eV": 0.12}, "shares_at_the_fermi_level_percent": {"Se 4p": 40, "P 3p": 37, "Y 4d": 13, "the rest": 10}, "states_at_the_fermi_level_per_eV_per_atom_of_its_element": {"Y 4d": 0.003, "P 3p": 0.008, "Se 4p": 0.008}}, "structure": {"cell": {"a": 17.418, "b": 3.774, "c": 3.895}, "sites": [["Y", "4c", 0.1348, 0.25, 0.2166], ["P", "4c", 0.0037, 0.25, 0.682], ["Se", "4c", 0.3131, 0.25, 0.2195]], "relaxed_in": "r²SCAN", "starting_structure": "a guess, made by putting other elements into another crystal's structure, and relaxing or resizing it with learned potentials"}, "ground_state": {"method": "r²SCAN", "program": "our DFT code", "energy_above_hull_meV_per_atom": 28, "magnetic_order": "none"}, "notes_on_the_results": {"notes": ["Part of Y 4d lies far down, among the s bands, which pull its lower mark down to −11.2 eV, and can pull its centre too, which comes out at −3.34 eV, so neither is given as a value.", "Part of P 3p lies far down, among the s bands, which pull its lower mark down to −7.8 eV, and can pull its centre too, which comes out at −3.34 eV, so neither is given as a value.", "Within 1.5 eV of the Fermi level the density of states, per eV and atom and averaged over about 0.1 eV, is highest (0.80) at −1.45 eV. Within 1.5 eV of the Fermi level it is lowest (0.004) at +0.05 eV.", "The remaining notes are on the crystal's structure and ground state.", "The crystal lies 28 meV per atom above another structure of this formula, one built by analogy with a form of YPS, in space group Pnma too but with its atoms arranged differently.", "The ground state's bands, in r²SCAN, touch or overlap only slightly, and that functional can close a real gap."]}, "run_times": {"this_property": ["Our DFT code, r²SCAN single point with density of states (12 atoms, 192 k-points, 1,156-point k-mesh for the density of states): 29 s on 16 vCPUs (AMD EPYC)."]}}